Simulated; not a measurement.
{"material": "Pnma PtSi(101) on P-4m2 AlGaAs₂(112) [zincblende (110)]", "family": "metals on semiconductors and insulators", "design": {"substrate": "AlGaAs2", "film": "PtSi", "fit": 1}, "method": "One abrupt interface between two stoichiometric slabs in vacuum, at 0 K, with the film strained to the substrate. Indices are on the axes of each space group's standard setting. Each crystal was relaxed beforehand in r²SCAN+rVV10 in VASP. The learned potential PET-MAD ranked its faces and endings, and with D3 chose the arrangement, and but for magnetic metals and some other magnets set the film's thinning and inner displacements and each slab's far face, which DFT holds as they are. r²SCAN+rVV10 in our DFT code (PAW, 480 eV, dipole correction) relaxed up to 6 Å on each side of the interface, and the same atoms of each slab alone, for up to three pairs of endings. The values are those of the pair with the highest work of separation less the cost of its two cuts, which is the potential's less what the bare slabs gain in DFT. Band edges are those of the unstrained bulk crystals in HSE06, plus any spin–orbit shift from r²SCAN in VASP, lined up by the atoms' potentials in each slab's middle, and followed to the interface along any field there.", "check_against_measurements": {"summary": "The barriers were compared with published measurements on 249 pairs, whatever face was measured and with a pair's two barriers related by its measured gap, and were 0.45 eV off for electrons and 0.53 for holes (root mean square), with the largest misses on wide gaps. Their differences between two substrates under one metal beat predicting none, though for electrons only narrowly without the gaps of over 5 eV, but those between two metals on one substrate didn't: they were 0.44 eV off against 0.38, though 70% of those measured at 0.2 eV or more had the right sign. The works were compared with those of 62 pairs, mostly from liquid drops on ceramics or glass and then raised by 28% (the median by which the solid metals' calculated surface energies exceed their liquids' measured surface tensions), and were 0.76 J/m² too high on average, most of all on nitrides, SiC and diamond, and their differences were worse than predicting none (1.04 against 0.54 J/m²). The dipole is unchecked. Where two metals' barriers were calculated to differ by 0.65 eV or more, the measured difference was typically a third of that, so a ranking of metals is the calculation's, and may not hold in real contacts. The 25 electron barriers that were calculated at 0.6 eV or less, with 1.5 eV or more for holes, were 0.5 eV too low on average. About a fifth of the library was added after this comparison: most of its magnets, ordered alloys and semimetals, every crystal of over 24 atoms, and those with Pr, Nd or a noble gas. Eleven electron barriers with those metals, seven of them Cr's, were then 0.77 eV off, or 0.43 without Cr on BN, which was 2.2 eV too low. Three more were stopped unfinished.", "properties": {"electron barrier": {"bar": "missed, with an error in a change of substrate of 0.63 eV, against a bar of 0.40 and 1.31 for predicting no change", "least_change_taken_as_resolved": "0.65 eV"}, "hole barrier": {"bar": "missed, with an error in a change of substrate of 0.80 eV, against a bar of 0.40 and 1.71 for predicting no change", "least_change_taken_as_resolved": "0.8 eV"}}, "failed": {"a barrier's change between two metals on one substrate": "an error of 0.44 eV, against a bar of 0.40 and 0.38 for predicting no change", "work of separation": "an error in a change of 1.04 J/m², against a bar of 0.45 and 0.54 for predicting no change"}}, "known_limit": "Against measurements of liquid metals on crystals with a gap, this method's works of separation did worse than predicting no change. They are those of ideal, clean faces, and can be many times the measured ones, above all on diamond, SiC and nitrides.", "warnings": ["AlGaAs₂ is a small ordered cell, which stands for a crystal whose mixed atoms are usually disordered. Its gap and band edges may differ from a random one's by a few tenths of an eV.", "Nothing tests how far the two crystals would react in time, or whether this interface could be grown. Other faces, endings or oxygen contents can give very different values."], "caution": "Some of these results are doubtful; see the notes after them.", "substrate": {"formula": "AlGaAs2", "space_group": "P-4m2", "lattice_lengths_A": [3.996, 3.996, 5.672], "face": "(112)", "cells_in_the_ending": 1, "outer_planes_before_relaxing": "AlGaAs₂, AlGaAs₂ at 2.0 Å", "on_the_relaxed_bare_face": "each element's outermost atom lies at a depth of 0.0 Å for As, 0.7 Å for Ga and 0.7 Å for Al", "hse06_gap_eV": 1.75, "r2scan_rvv10_gap_without_spin_orbit_coupling_eV": 1.46, "spin_orbit_coupling_included": true, "bare_ionisation_energy_eV": 5.47, "bare_electron_affinity_eV": 3.72}, "film": {"formula": "PtSi", "space_group": "Pnma", "lattice_lengths_A": [5.611, 3.606, 5.932], "face": "(101)", "cells_in_the_ending": 1, "outer_planes_before_relaxing": "Pt₂Si, Si at 0.9 Å, Si at 1.7 Å, Pt₂Si at 2.5 Å", "on_the_relaxed_bare_face": "each element's outermost atom lies at a depth of 0.0 Å for Si and 0.1 Å for Pt", "note": "The lattice lengths are the unstrained crystal's, and the bare levels the strained film's.", "bare_work_function_eV": 5.06}, "fit": "3 cells of PtSi(101) on 2 of AlGaAs₂(112), with [10-1] along [11-1], in 90.5 Å² and 160 atoms; the film is strained by +4.5% and −1.9% in the plane and −1.4% along its normal", "values": {"electron_barrier_eV": 1.13, "hole_barrier_eV": 0.62, "work_of_separation_J_per_m2": 1.64, "shortest_distance_across_A": 2.39, "interface_dipole_eV": 0.22}, "standard_errors": {}, "definitions": {"electron_barrier_eV": "The substrate's conduction edge less the Fermi level.", "hole_barrier_eV": "The Fermi level less the substrate's valence edge.", "work_of_separation_J_per_m2": "The energy to part the interface into two relaxed slabs, with the film still strained.", "shortest_distance_across_A": "The shortest distance between an atom of the substrate and one of the film.", "interface_dipole_eV": "How far joining raises the film's levels against the substrate's, from where a common vacuum level puts them."}, "search": ["the learned potential PET-MAD, with D3's dispersion, relaxed 32 placings, and has a work of separation of 1.55 J/m² for this one", "AlGaAs₂ ends, before relaxing and in one cell of its face, in AlGaAs₂, AlGaAs₂ at 2.0 Å", "PtSi ends, before relaxing and in one cell of its face, in Pt₂Si, Si at 0.9 Å, Si at 1.7 Å, Pt₂Si at 2.5 Å", "AlGaAs₂'s indices are on its ordered cell's axes, and its (112) is the (110) face of its parent zincblende"], "other_endings": [], "bonding": "shortest distance across 2.39 Å (Si–As, the film's atom first); contacts within 1.17 times their covalent radii and 0.7 Å of both atoms' shortest: Si–As 2.2 per nm² at 2.39–2.66 Å, Pt–Al 2.2 per nm² at 2.45–2.48 Å, Pt–Ga 2.2 per nm² at 2.47–2.53 Å, Pt–As 4.4 per nm² at 2.58–2.69 Å, Si–Al 1.1 per nm² at 2.71 Å", "structure": {"cell_A": [[0.0, 8.007, 0.0], [-11.302, 0.0, 0.0], [0.0, 0.0, 46.08]], "symbols": "As Ga Al As As Ga Al As As Ga Al As As Ga Al As As Ga Al As As Ga Al As As Ga Al As As Ga Al As As Ga Al As As Ga Al As As Ga Al As As Ga Al As As Ga Al As As Ga Al As As Ga Al As As Ga Al As As Ga Al As As Ga Al As As Ga Al As As Ga Al As As Ga Al As As Ga Al As Pt Pt Si Si Si Si Pt Pt Pt Pt Si Si Si Si Pt Pt Pt Pt Si Si Si Si Pt Pt Pt Pt Si Si Si Si Pt Pt Pt Pt Si Si Si Si Pt Pt Pt Pt Si Si Si Si Pt Pt Pt Pt Si Si Si Si Pt Pt Pt Pt Si Si Si Si Pt Pt Pt Pt Si Si Si Si Pt Pt", "substrate_atoms": 88, "positions_from_the_learned_potential_A": [[-1.61, 1.96, 6.67], [-6.07, 3.95, 7.36], [-6.07, 7.97, 7.34], [-1.58, 5.96, 6.68], [-4.23, 7.96, 8.91], [-2.81, 1.95, 8.83], [-2.81, 5.96, 8.8], [-4.23, 3.96, 8.93], [-1.45, 5.95, 10.88], [-5.67, 7.95, 10.92], [-5.66, 3.96, 10.92], [-1.43, 1.96, 10.9], [-4.24, 3.95, 12.9], [-2.83, 5.95, 12.9], [-2.83, 1.95, 12.9], [-4.24, 7.96, 12.91], [-1.41, 1.96, 14.9], [-5.65, 3.96, 14.91], [-5.65, 7.96, 14.91], [-1.41, 5.96, 14.91], [-4.24, 7.97, 16.91], [-2.83, 1.96, 16.91], [-2.83, 5.97, 16.91], [-4.24, 3.97, 16.91], [-1.41, 5.97, 18.91], [-5.65, 7.98, 18.91], [-5.65, 3.97, 18.91], [-1.41, 1.97, 18.91], [-4.24, 3.98, 20.91], [-2.83, 5.98, 20.91], [-2.83, 1.98, 20.91], [-4.24, 7.99, 20.91], [-1.45, 1.98, 22.9], [-5.65, 4.01, 22.92], [-5.62, 7.93, 22.9], [-1.4, 5.96, 22.96], [-4.17, 7.9, 24.86], [-2.95, 1.99, 24.85], [-2.79, 5.92, 24.99], [-4.32, 4.01, 25.0], [-1.13, 5.76, 26.86], [-5.41, 7.76, 26.94], [-5.87, 4.15, 26.92], [-1.63, 2.08, 26.83], [-7.26, 1.96, 6.67], [-0.42, 3.95, 7.36], [-0.42, 7.97, 7.34], [-7.23, 5.96, 6.68], [-9.88, 7.96, 8.91], [-8.46, 1.95, 8.83], [-8.46, 5.96, 8.8], [-9.88, 3.96, 8.93], [-7.1, 5.95, 10.88], [-0.02, 7.95, 10.92], [-0.01, 3.96, 10.92], [-7.08, 1.96, 10.9], [-9.89, 3.95, 12.9], [-8.48, 5.95, 12.9], [-8.48, 1.95, 12.9], [-9.89, 7.96, 12.91], [-7.06, 1.96, 14.9], [-11.3, 3.96, 14.91], [0.0, 7.96, 14.91], [-7.06, 5.96, 14.91], [-9.89, 7.97, 16.91], [-8.48, 1.96, 16.91], [-8.48, 5.97, 16.91], [-9.89, 3.97, 16.91], [-7.06, 5.97, 18.91], [0.0, 7.98, 18.91], [-11.3, 3.97, 18.91], [-7.06, 1.97, 18.91], [-9.89, 3.98, 20.91], [-8.48, 5.98, 20.91], [-8.48, 1.98, 20.91], [-9.89, 7.99, 20.91], [-6.99, 1.95, 22.86], [-0.01, 3.96, 22.89], [-0.02, 8.0, 22.92], [-7.09, 6.0, 22.91], [-9.93, 0.07, 24.95], [-8.41, 1.98, 24.82], [-8.59, 6.06, 24.84], [-9.79, 3.96, 24.81], [-7.27, 6.13, 26.84], [-0.21, 0.08, 26.84], [-11.05, 3.65, 26.82], [-6.87, 1.77, 26.8], [-0.7, 5.88, 39.3], [-10.11, 1.94, 39.25], [-10.11, 4.38, 39.41], [-10.11, 7.58, 38.7], [-0.69, 1.7, 37.89], [-0.67, 5.0, 37.16], [-0.69, 7.43, 36.92], [-10.09, 3.51, 36.91], [-0.68, 1.82, 35.44], [-10.11, 5.84, 35.37], [-10.1, 0.24, 35.3], [-10.11, 3.49, 34.54], [-0.69, 5.6, 33.84], [-0.67, 0.84, 33.12], [-0.73, 3.27, 33.03], [-10.05, 7.25, 32.97], [-0.65, 5.57, 31.45], [-10.22, 1.61, 31.53], [-10.07, 4.0, 31.25], [-10.07, 7.39, 30.53], [-0.61, 1.36, 29.74], [-0.72, 4.54, 29.19], [-0.62, 7.02, 29.08], [-10.1, 2.99, 29.02], [-4.46, 5.88, 39.3], [-2.57, 1.94, 39.25], [-2.58, 4.38, 39.41], [-2.57, 7.58, 38.7], [-4.46, 1.7, 37.89], [-4.44, 5.0, 37.16], [-4.46, 7.43, 36.92], [-2.56, 3.51, 36.91], [-4.44, 1.82, 35.44], [-2.58, 5.84, 35.37], [-2.56, 0.24, 35.3], [-2.57, 3.49, 34.54], [-4.45, 5.6, 33.84], [-4.43, 0.83, 33.1], [-4.45, 3.26, 33.01], [-2.53, 7.25, 32.98], [-4.41, 5.55, 31.43], [-2.57, 1.55, 31.49], [-2.56, 3.99, 31.25], [-2.54, 7.27, 30.52], [-4.41, 1.37, 29.66], [-4.35, 4.57, 29.1], [-4.48, 7.03, 29.11], [-2.53, 2.95, 29.09], [-8.23, 5.88, 39.3], [-6.34, 1.94, 39.25], [-6.34, 4.38, 39.41], [-6.34, 7.58, 38.7], [-8.22, 1.7, 37.89], [-8.21, 5.0, 37.16], [-8.23, 7.43, 36.92], [-6.32, 3.51, 36.91], [-8.21, 1.82, 35.44], [-6.34, 5.84, 35.37], [-6.33, 0.24, 35.3], [-6.34, 3.49, 34.54], [-8.22, 5.6, 33.84], [-8.19, 0.85, 33.04], [-8.23, 3.23, 32.99], [-6.31, 7.25, 32.95], [-8.15, 5.55, 31.44], [-6.21, 1.53, 31.44], [-6.29, 3.97, 31.22], [-6.44, 7.33, 30.45], [-8.35, 1.37, 28.66], [-8.24, 4.51, 29.15], [-8.32, 6.96, 29.03], [-6.32, 3.01, 29.06]], "relaxed_positions_A": [[-1.61, 1.96, 6.67], [-6.07, 3.95, 7.36], [-6.07, 7.97, 7.34], [-1.58, 5.96, 6.68], [-4.23, 7.96, 8.91], [-2.81, 1.95, 8.83], [-2.81, 5.96, 8.8], [-4.23, 3.96, 8.93], [-1.45, 5.95, 10.88], [-5.67, 7.95, 10.92], [-5.66, 3.96, 10.92], [-1.43, 1.96, 10.9], [-4.24, 3.95, 12.9], [-2.83, 5.95, 12.9], [-2.83, 1.95, 12.9], [-4.24, 7.96, 12.91], [-1.41, 1.96, 14.9], [-5.65, 3.96, 14.91], [-5.65, 7.96, 14.91], [-1.41, 5.96, 14.91], [-4.24, 7.97, 16.91], [-2.83, 1.96, 16.91], [-2.83, 5.97, 16.91], [-4.24, 3.97, 16.91], [-1.41, 5.97, 18.91], [-5.65, 7.98, 18.91], [-5.65, 3.97, 18.91], [-1.41, 1.97, 18.91], [-4.24, 3.98, 20.91], [-2.83, 5.98, 20.91], [-2.83, 1.98, 20.91], [-4.24, 7.99, 20.91], [-1.47, 1.97, 22.92], [-5.67, 4.03, 22.91], [-5.61, 7.92, 22.92], [-1.4, 5.95, 22.96], [-4.19, 7.88, 24.89], [-2.97, 1.98, 24.87], [-2.76, 5.91, 25.03], [-4.33, 4.01, 24.97], [-1.0, 5.78, 26.81], [-5.41, 7.72, 27.0], [-5.93, 4.12, 26.83], [-1.64, 2.13, 26.84], [-7.26, 1.96, 6.67], [-0.42, 3.95, 7.36], [-0.42, 7.97, 7.34], [-7.23, 5.96, 6.68], [-9.88, 7.96, 8.91], [-8.46, 1.95, 8.83], [-8.46, 5.96, 8.8], [-9.88, 3.96, 8.93], [-7.1, 5.95, 10.88], [-0.02, 7.95, 10.92], [-0.01, 3.96, 10.92], [-7.08, 1.96, 10.9], [-9.89, 3.95, 12.9], [-8.48, 5.95, 12.9], [-8.48, 1.95, 12.9], [-9.89, 7.96, 12.91], [-7.06, 1.96, 14.9], [-11.3, 3.96, 14.91], [0.0, 7.96, 14.91], [-7.06, 5.96, 14.91], [-9.89, 7.97, 16.91], [-8.48, 1.96, 16.91], [-8.48, 5.97, 16.91], [-9.89, 3.97, 16.91], [-7.06, 5.97, 18.91], [0.0, 7.98, 18.91], [-11.3, 3.97, 18.91], [-7.06, 1.97, 18.91], [-9.89, 3.98, 20.91], [-8.48, 5.98, 20.91], [-8.48, 1.98, 20.91], [-9.89, 7.99, 20.91], [-6.97, 1.95, 22.86], [-0.02, 3.94, 22.89], [-0.03, 8.0, 22.93], [-7.11, 6.0, 22.92], [-9.95, 0.09, 24.97], [-8.36, 1.95, 24.83], [-8.63, 6.05, 24.85], [-9.77, 3.92, 24.78], [-7.3, 6.11, 26.84], [-0.22, 0.14, 26.89], [-11.01, 3.63, 26.82], [-6.85, 1.74, 26.87], [-0.65, 5.95, 39.33], [-10.06, 2.01, 39.28], [-10.06, 4.45, 39.44], [-10.06, 7.65, 38.73], [-0.64, 1.77, 37.92], [-0.62, 5.07, 37.19], [-0.65, 7.5, 36.95], [-10.04, 3.58, 36.94], [-0.63, 1.89, 35.47], [-10.06, 5.91, 35.4], [-10.05, 0.32, 35.33], [-10.06, 3.56, 34.57], [-0.64, 5.67, 33.87], [-0.63, 0.89, 33.14], [-0.64, 3.31, 33.09], [-10.04, 7.29, 32.99], [-0.66, 5.55, 31.49], [-10.13, 1.64, 31.55], [-10.05, 4.02, 31.25], [-10.04, 7.39, 30.56], [-0.57, 1.39, 29.74], [-0.72, 4.56, 29.15], [-0.6, 7.03, 29.13], [-10.07, 3.01, 29.04], [-4.42, 5.95, 39.33], [-2.53, 2.01, 39.28], [-2.53, 4.45, 39.44], [-2.53, 7.65, 38.73], [-4.41, 1.77, 37.92], [-4.39, 5.07, 37.19], [-4.41, 7.5, 36.95], [-2.51, 3.58, 36.94], [-4.4, 1.89, 35.47], [-2.53, 5.91, 35.4], [-2.52, 0.32, 35.33], [-2.52, 3.56, 34.57], [-4.41, 5.67, 33.87], [-4.4, 0.89, 33.11], [-4.39, 3.3, 33.06], [-2.52, 7.31, 33.0], [-4.39, 5.59, 31.49], [-2.47, 1.63, 31.51], [-2.56, 4.03, 31.22], [-2.5, 7.34, 30.54], [-4.4, 1.35, 29.79], [-4.27, 4.69, 29.05], [-4.42, 7.06, 29.16], [-2.59, 3.01, 29.07], [-8.18, 5.95, 39.33], [-6.29, 2.01, 39.28], [-6.3, 4.45, 39.44], [-6.29, 7.65, 38.73], [-8.18, 1.77, 37.92], [-8.16, 5.07, 37.19], [-8.18, 7.5, 36.95], [-6.27, 3.58, 36.94], [-8.16, 1.89, 35.47], [-6.3, 5.91, 35.4], [-6.28, 0.32, 35.33], [-6.29, 3.56, 34.57], [-8.17, 5.67, 33.87], [-8.16, 0.89, 33.08], [-8.18, 3.28, 33.05], [-6.29, 7.3, 32.97], [-8.14, 5.54, 31.48], [-6.23, 1.62, 31.5], [-6.24, 4.02, 31.24], [-6.39, 7.41, 30.47], [-8.53, 1.26, 28.51], [-8.13, 4.48, 29.14], [-8.28, 6.94, 29.08], [-6.07, 3.11, 29.05]], "largest_force_eV_per_A": 0.047}, "notes_on_the_results": {"warnings": ["The joined cell has rearranged, moving an atom of Si in PtSi by 1.4 Å, and another search could end elsewhere."]}, "run_times": ["structure search with the learned potential PET-MAD and D3 (160 atoms): 394 s on 16 vCPUs (AMD EPYC).", "r²SCAN+rVV10 potentials and edges of a bulk crystal in our DFT code (4 atoms): 7 s on 16 vCPUs (Intel Xeon).", "HSE06 band edges of a bulk crystal in our DFT code (4 atoms): 9 s on 16 vCPUs (AMD EPYC).", "r²SCAN+rVV10 relaxation of a slab in our DFT code, 3 runs (72 to 160 atoms): 92 to 770 s each on 16 vCPUs (AMD EPYC, Intel Xeon).", "r²SCAN+rVV10 single point of a slab in our DFT code, 3 runs (72 to 160 atoms): 57 to 538 s each on 16 vCPUs (AMD EPYC)."]}